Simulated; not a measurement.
{"material": "Ccce AuSn₄(010) on P2₁/m TiS₃(10-1)", "family": "metals on semiconductors and insulators", "design": {"substrate": "TiS3", "film": "AuSn4", "fit": 1}, "method": "One abrupt interface between two stoichiometric slabs in vacuum, at 0 K, with the film strained to the substrate. Indices are on the axes of each space group's standard setting. Each crystal was relaxed beforehand in r²SCAN+rVV10 in VASP. The learned potential PET-MAD ranked its faces and endings, and with D3 chose the arrangement, and but for magnetic metals and some other magnets set the film's thinning and inner displacements and each slab's far face, which DFT holds as they are. r²SCAN+rVV10 in our DFT code (PAW, 480 eV, dipole correction) relaxed up to 6 Å on each side of the interface, and the same atoms of each slab alone, for up to three pairs of endings. The values are those of the pair with the highest work of separation less the cost of its two cuts, which is the potential's less what the bare slabs gain in DFT. Band edges are those of the unstrained bulk crystals in HSE06, plus any spin–orbit shift from r²SCAN in VASP, lined up by the atoms' potentials in each slab's middle, and followed to the interface along any field there.", "check_against_measurements": {"summary": "The barriers were compared with published measurements on 249 pairs, whatever face was measured and with a pair's two barriers related by its measured gap, and were 0.45 eV off for electrons and 0.53 for holes (root mean square), with the largest misses on wide gaps. Their differences between two substrates under one metal beat predicting none, though for electrons only narrowly without the gaps of over 5 eV, but those between two metals on one substrate didn't: they were 0.44 eV off against 0.38, though 70% of those measured at 0.2 eV or more had the right sign. The works were compared with those of 62 pairs, mostly from liquid drops on ceramics or glass and then raised by 28% (the median by which the solid metals' calculated surface energies exceed their liquids' measured surface tensions), and were 0.76 J/m² too high on average, most of all on nitrides, SiC and diamond, and their differences were worse than predicting none (1.04 against 0.54 J/m²). The dipole is unchecked. Where two metals' barriers were calculated to differ by 0.65 eV or more, the measured difference was typically a third of that, so a ranking of metals is the calculation's, and may not hold in real contacts. The 25 electron barriers that were calculated at 0.6 eV or less, with 1.5 eV or more for holes, were 0.5 eV too low on average. About a fifth of the library was added after this comparison: most of its magnets, ordered alloys and semimetals, every crystal of over 24 atoms, and those with Pr, Nd or a noble gas. Eleven electron barriers with those metals, seven of them Cr's, were then 0.77 eV off, or 0.43 without Cr on BN, which was 2.2 eV too low. Three more were stopped unfinished.", "properties": {"electron barrier": {"bar": "missed, with an error in a change of substrate of 0.63 eV, against a bar of 0.40 and 1.31 for predicting no change", "least_change_taken_as_resolved": "0.65 eV"}, "hole barrier": {"bar": "missed, with an error in a change of substrate of 0.80 eV, against a bar of 0.40 and 1.71 for predicting no change", "least_change_taken_as_resolved": "0.8 eV"}}, "failed": {"a barrier's change between two metals on one substrate": "an error of 0.44 eV, against a bar of 0.40 and 0.38 for predicting no change", "work of separation": "an error in a change of 1.04 J/m², against a bar of 0.45 and 0.54 for predicting no change"}}, "known_limit": "Against measurements of liquid metals on crystals with a gap, this method's works of separation did worse than predicting no change. They are those of ideal, clean faces, and can be many times the measured ones, above all on diamond, SiC and nitrides.", "warnings": ["Nothing tests how far the two crystals would react in time, or whether this interface could be grown. Other faces, endings or oxygen contents can give very different values."], "caution": "Some of these results are doubtful; see the notes after them.", "substrate": {"formula": "TiS3", "space_group": "P2_1/m", "lattice_lengths_A": [4.988, 3.403, 8.81], "face": "(10-1)", "cells_in_the_ending": 1, "outer_planes_before_relaxing": "S, S₂ at 0.4 Å, Ti at 0.7 Å, Ti at 1.9 Å", "on_the_relaxed_bare_face": "each element's outermost atom lies at a depth of 0.0 Å for S and 0.8 Å for Ti", "hse06_gap_eV": 1.09, "r2scan_rvv10_gap_without_spin_orbit_coupling_eV": 0.49, "spin_orbit_coupling_included": false, "bare_ionisation_energy_eV": 5.71, "bare_electron_affinity_eV": 4.63}, "film": {"formula": "AuSn4", "space_group": "Ccce", "lattice_lengths_A": [6.533, 11.803, 6.516], "face": "(010)", "cells_in_the_ending": 1, "outer_planes_before_relaxing": "Au, Sn₄ at 1.5 Å (the cut goes through a plane of Au₂, and leaves it partly filled, with Au)", "on_the_relaxed_bare_face": "each element's outermost atom lies at a depth of 0.0 Å for Au and 0.4 Å for Sn", "note": "The lattice lengths are the unstrained crystal's, and the bare levels the strained film's.", "bare_work_function_eV": 4.34}, "fit": "3 cells of AuSn₄(010) on 4 of TiS₃(10-1), with [100] along [010], in 130.0 Å² and 220 atoms; the film is strained by +4.2% and −2.3% in the plane and −0.7% along its normal", "values": {"electron_barrier_eV": 0.26, "hole_barrier_eV": 0.83, "work_of_separation_J_per_m2": 0.46, "shortest_distance_across_A": 2.67, "interface_dipole_eV": -0.54}, "standard_errors": {"electron_barrier_eV": 0.2, "hole_barrier_eV": 0.2, "interface_dipole_eV": 0.2}, "definitions": {"electron_barrier_eV": "The substrate's conduction edge less the Fermi level.", "hole_barrier_eV": "The Fermi level less the substrate's valence edge.", "work_of_separation_J_per_m2": "The energy to part the interface into two relaxed slabs, with the film still strained.", "shortest_distance_across_A": "The shortest distance between an atom of the substrate and one of the film.", "interface_dipole_eV": "How far joining raises the film's levels against the substrate's, from where a common vacuum level puts them.", "standard_errors": "Rough allowances for tied endings, a field in a slab, charge in r²SCAN's bands or a semimetal's gap on the k-mesh. They aren't statistical, and leave out the method's own error."}, "search": ["the learned potential PET-MAD, with D3's dispersion, relaxed 32 placings, and has a work of separation of 0.48 J/m² for this one", "TiS₃ ends, before relaxing and in one cell of its face, in S, S₂ at 0.4 Å, Ti at 0.7 Å, Ti at 1.9 Å", "AuSn₄ ends, before relaxing and in one cell of its face, in Au, Sn₄ at 1.5 Å (the cut goes through a plane of Au₂, and leaves it partly filled, with Au)"], "other_endings": [], "bonding": "shortest distance across 2.67 Å (Sn–S, the film's atom first); contacts within 1.17 times their covalent radii and 0.7 Å of both atoms' shortest: Sn–S 2.3 per nm² at 2.67–2.78 Å", "structure": {"cell_A": [[6.806, 0.0, 0.0], [0.0, 19.096, 0.0], [0.0, 0.0, 46.08]], "symbols": "S S S Ti Ti S S S S S S Ti Ti S S S S S S Ti Ti S S S S S S Ti Ti S S S S S S Ti Ti S S S S S S Ti Ti S S S S S S Ti Ti S S S S S S Ti Ti S S S S S S Ti Ti S S S S S S Ti Ti S S S S S S Ti Ti S S S S S S Ti Ti S S S S S S Ti Ti S S S S S S Ti Ti S S S S S S Ti Ti S S S S S S Ti Ti S S S S S S Ti Ti S S S S S S Ti Ti S S S S S S Ti Ti S S S S S S Ti Ti S S S Au Sn Sn Sn Sn Sn Sn Sn Sn Au Au Sn Sn Sn Sn Sn Sn Sn Sn Au Au Sn Sn Sn Sn Sn Sn Sn Sn Au Au Sn Sn Sn Sn Sn Sn Sn Sn Au Au Sn Sn Sn Sn Sn Sn Sn Sn Au Au Sn Sn Sn Sn Sn Sn Sn Sn Au", "substrate_atoms": 160, "positions_from_the_learned_potential_A": [[0.85, 6.17, 6.53], [0.85, 2.99, 6.72], [2.55, 8.89, 6.85], [2.55, 4.7, 7.38], [0.85, 7.97, 8.41], [0.85, 3.48, 8.71], [2.55, 0.2, 8.7], [2.55, 6.39, 9.2], [0.85, 8.18, 11.07], [0.85, 4.79, 11.45], [2.55, 1.44, 11.46], [2.55, 6.56, 11.79], [0.85, 0.46, 12.99], [0.85, 5.58, 13.32], [2.55, 2.24, 13.33], [2.55, 8.39, 13.7], [0.85, 0.65, 15.64], [0.85, 6.8, 16.01], [2.55, 3.46, 16.02], [2.55, 8.57, 16.35], [0.85, 2.47, 17.55], [0.85, 7.59, 17.88], [2.55, 4.25, 17.89], [2.55, 0.85, 18.27], [0.85, 2.66, 20.2], [0.85, 8.81, 20.58], [2.55, 5.47, 20.59], [2.55, 1.04, 20.92], [0.85, 4.49, 22.12], [0.85, 0.06, 22.45], [2.55, 6.26, 22.46], [2.55, 2.86, 22.84], [0.85, 4.67, 24.71], [0.85, 1.28, 25.21], [2.55, 7.62, 25.11], [2.55, 3.06, 25.48], [0.85, 6.45, 26.44], [0.84, 2.15, 27.05], [2.56, 8.15, 27.11], [2.55, 4.93, 27.33], [0.85, 15.71, 6.53], [0.85, 12.54, 6.72], [2.55, 18.44, 6.85], [2.55, 14.25, 7.38], [0.85, 17.52, 8.41], [0.85, 13.02, 8.71], [2.55, 9.75, 8.7], [2.55, 15.94, 9.2], [0.85, 17.73, 11.07], [0.85, 14.33, 11.45], [2.55, 10.99, 11.46], [2.55, 16.11, 11.79], [0.85, 10.01, 12.99], [0.85, 15.13, 13.32], [2.55, 11.79, 13.33], [2.55, 17.94, 13.7], [0.85, 10.2, 15.64], [0.85, 16.35, 16.01], [2.55, 13.0, 16.02], [2.55, 18.12, 16.35], [0.85, 12.02, 17.55], [0.85, 17.14, 17.88], [2.55, 13.8, 17.89], [2.55, 10.4, 18.27], [0.85, 12.21, 20.2], [0.85, 18.36, 20.58], [2.55, 15.02, 20.59], [2.55, 10.59, 20.92], [0.85, 14.03, 22.12], [0.85, 9.6, 22.45], [2.55, 15.81, 22.46], [2.56, 12.41, 22.83], [0.85, 14.2, 24.71], [0.85, 10.81, 25.15], [2.56, 17.11, 25.2], [2.55, 12.57, 25.46], [0.84, 15.92, 26.5], [0.84, 11.63, 27.02], [2.55, 17.6, 27.22], [2.54, 14.36, 27.35], [4.26, 6.17, 6.53], [4.25, 2.99, 6.72], [5.96, 8.89, 6.85], [5.95, 4.7, 7.38], [4.25, 7.97, 8.41], [4.25, 3.48, 8.71], [5.96, 0.2, 8.7], [5.96, 6.39, 9.2], [4.25, 8.18, 11.07], [4.25, 4.79, 11.45], [5.96, 1.44, 11.46], [5.96, 6.56, 11.79], [4.25, 0.46, 12.99], [4.25, 5.58, 13.32], [5.96, 2.24, 13.33], [5.96, 8.39, 13.7], [4.25, 0.65, 15.64], [4.25, 6.8, 16.01], [5.96, 3.46, 16.02], [5.96, 8.57, 16.35], [4.25, 2.47, 17.55], [4.25, 7.59, 17.88], [5.96, 4.25, 17.89], [5.96, 0.85, 18.27], [4.25, 2.66, 20.2], [4.25, 8.81, 20.58], [5.96, 5.47, 20.59], [5.96, 1.04, 20.92], [4.25, 4.49, 22.12], [4.25, 0.06, 22.45], [5.96, 6.26, 22.46], [5.96, 2.86, 22.84], [4.25, 4.68, 24.71], [4.25, 1.3, 25.18], [5.95, 7.61, 25.11], [5.95, 3.06, 25.48], [4.24, 6.45, 26.44], [4.25, 2.14, 27.04], [5.94, 8.14, 27.11], [5.96, 4.92, 27.31], [4.26, 15.71, 6.53], [4.25, 12.54, 6.72], [5.96, 18.44, 6.85], [5.95, 14.25, 7.38], [4.25, 17.52, 8.41], [4.25, 13.02, 8.71], [5.96, 9.75, 8.7], [5.96, 15.94, 9.2], [4.25, 17.73, 11.07], [4.25, 14.33, 11.45], [5.96, 10.99, 11.46], [5.96, 16.11, 11.79], [4.25, 10.01, 12.99], [4.25, 15.13, 13.32], [5.96, 11.79, 13.33], [5.96, 17.94, 13.7], [4.25, 10.2, 15.64], [4.25, 16.35, 16.01], [5.96, 13.0, 16.02], [5.96, 18.12, 16.35], [4.25, 12.02, 17.55], [4.25, 17.14, 17.88], [5.96, 13.8, 17.89], [5.96, 10.4, 18.27], [4.25, 12.21, 20.2], [4.25, 18.36, 20.58], [5.96, 15.02, 20.59], [5.96, 10.59, 20.92], [4.25, 14.03, 22.12], [4.25, 9.6, 22.45], [5.96, 15.81, 22.46], [5.96, 12.41, 22.83], [4.25, 14.21, 24.72], [4.26, 10.82, 25.16], [5.95, 17.12, 25.2], [5.95, 12.59, 25.47], [4.26, 15.92, 26.52], [4.25, 11.64, 27.02], [5.95, 17.61, 27.21], [5.97, 14.38, 27.37], [0.88, 18.78, 39.55], [5.74, 4.29, 39.15], [2.83, 1.44, 39.15], [2.85, 4.3, 39.22], [5.71, 1.43, 39.21], [6.54, 5.05, 36.34], [2.03, 0.72, 36.34], [3.15, 3.92, 36.32], [5.41, 1.86, 36.32], [4.28, 18.79, 34.79], [0.88, 2.88, 34.84], [2.06, 5.0, 33.18], [6.57, 0.72, 33.33], [5.52, 3.97, 33.19], [3.17, 1.92, 33.34], [2.31, 4.62, 29.98], [6.26, 1.12, 30.47], [6.21, 4.7, 29.9], [2.32, 1.13, 30.59], [4.3, 2.88, 30.23], [0.88, 6.05, 39.55], [5.74, 10.66, 39.15], [2.83, 7.81, 39.15], [2.85, 10.67, 39.22], [5.71, 7.8, 39.21], [6.54, 11.42, 36.34], [2.03, 7.09, 36.34], [3.15, 10.28, 36.32], [5.41, 8.22, 36.32], [4.28, 6.06, 34.79], [0.88, 9.25, 34.84], [2.0, 11.45, 33.25], [6.59, 7.05, 33.3], [5.46, 10.3, 33.29], [3.15, 8.23, 33.32], [2.29, 10.98, 30.37], [6.27, 7.51, 30.45], [6.21, 11.02, 30.48], [2.35, 7.44, 30.56], [4.27, 9.24, 30.07], [0.88, 12.42, 39.55], [5.74, 17.02, 39.15], [2.83, 14.17, 39.15], [2.85, 17.03, 39.22], [5.71, 14.16, 39.21], [6.54, 17.78, 36.34], [2.03, 13.45, 36.34], [3.15, 16.65, 36.32], [5.41, 14.59, 36.32], [4.28, 12.43, 34.79], [0.88, 15.61, 34.84], [1.98, 17.8, 33.3], [6.54, 13.48, 33.2], [5.42, 16.61, 33.33], [3.07, 14.54, 33.21], [2.27, 17.38, 30.4], [6.21, 13.86, 30.08], [6.21, 17.36, 30.53], [2.3, 13.82, 29.91], [4.21, 15.58, 30.47]], "relaxed_positions_A": [[0.85, 6.17, 6.53], [0.85, 2.99, 6.72], [2.55, 8.89, 6.85], [2.55, 4.7, 7.38], [0.85, 7.97, 8.41], [0.85, 3.48, 8.71], [2.55, 0.2, 8.7], [2.55, 6.39, 9.2], [0.85, 8.18, 11.07], [0.85, 4.79, 11.45], [2.55, 1.44, 11.46], [2.55, 6.56, 11.79], [0.85, 0.46, 12.99], [0.85, 5.58, 13.32], [2.55, 2.24, 13.33], [2.55, 8.39, 13.7], [0.85, 0.65, 15.64], [0.85, 6.8, 16.01], [2.55, 3.46, 16.02], [2.55, 8.57, 16.35], [0.85, 2.47, 17.55], [0.85, 7.59, 17.88], [2.55, 4.25, 17.89], [2.55, 0.85, 18.27], [0.85, 2.66, 20.2], [0.85, 8.81, 20.58], [2.55, 5.47, 20.59], [2.55, 1.04, 20.92], [0.85, 4.49, 22.12], [0.85, 0.06, 22.45], [2.55, 6.26, 22.46], [2.55, 2.86, 22.84], [0.85, 4.68, 24.71], [0.85, 1.28, 25.25], [2.55, 7.62, 25.13], [2.55, 3.08, 25.5], [0.85, 6.46, 26.48], [0.85, 2.17, 27.09], [2.56, 8.17, 27.14], [2.54, 4.94, 27.36], [0.85, 15.71, 6.53], [0.85, 12.54, 6.72], [2.55, 18.44, 6.85], [2.55, 14.25, 7.38], [0.85, 17.52, 8.41], [0.85, 13.02, 8.71], [2.55, 9.75, 8.7], [2.55, 15.94, 9.2], [0.85, 17.73, 11.07], [0.85, 14.33, 11.45], [2.55, 10.99, 11.46], [2.55, 16.11, 11.79], [0.85, 10.01, 12.99], [0.85, 15.13, 13.32], [2.55, 11.79, 13.33], [2.55, 17.94, 13.7], [0.85, 10.2, 15.64], [0.85, 16.35, 16.01], [2.55, 13.0, 16.02], [2.55, 18.12, 16.35], [0.85, 12.02, 17.55], [0.85, 17.14, 17.88], [2.55, 13.8, 17.89], [2.55, 10.4, 18.27], [0.85, 12.21, 20.2], [0.85, 18.36, 20.58], [2.55, 15.02, 20.59], [2.55, 10.59, 20.92], [0.85, 14.03, 22.12], [0.85, 9.6, 22.45], [2.55, 15.81, 22.46], [2.55, 12.4, 22.84], [0.85, 14.21, 24.71], [0.85, 10.81, 25.18], [2.56, 17.1, 25.21], [2.55, 12.59, 25.48], [0.84, 15.94, 26.54], [0.85, 11.65, 27.05], [2.54, 17.62, 27.24], [2.53, 14.38, 27.37], [4.26, 6.17, 6.53], [4.25, 2.99, 6.72], [5.96, 8.89, 6.85], [5.95, 4.7, 7.38], [4.25, 7.97, 8.41], [4.25, 3.48, 8.71], [5.96, 0.2, 8.7], [5.96, 6.39, 9.2], [4.25, 8.18, 11.07], [4.25, 4.79, 11.45], [5.96, 1.44, 11.46], [5.96, 6.56, 11.79], [4.25, 0.46, 12.99], [4.25, 5.58, 13.32], [5.96, 2.24, 13.33], [5.96, 8.39, 13.7], [4.25, 0.65, 15.64], [4.25, 6.8, 16.01], [5.96, 3.46, 16.02], [5.96, 8.57, 16.35], [4.25, 2.47, 17.55], [4.25, 7.59, 17.88], [5.96, 4.25, 17.89], [5.96, 0.85, 18.27], [4.25, 2.66, 20.2], [4.25, 8.81, 20.58], [5.96, 5.47, 20.59], [5.96, 1.04, 20.92], [4.25, 4.49, 22.12], [4.25, 0.06, 22.45], [5.96, 6.26, 22.46], [5.96, 2.86, 22.84], [4.25, 4.68, 24.72], [4.25, 1.3, 25.2], [5.95, 7.62, 25.15], [5.95, 3.07, 25.49], [4.24, 6.45, 26.49], [4.25, 2.15, 27.07], [5.94, 8.16, 27.16], [5.96, 4.93, 27.34], [4.26, 15.71, 6.53], [4.25, 12.54, 6.72], [5.96, 18.44, 6.85], [5.95, 14.25, 7.38], [4.25, 17.52, 8.41], [4.25, 13.02, 8.71], [5.96, 9.75, 8.7], [5.96, 15.94, 9.2], [4.25, 17.73, 11.07], [4.25, 14.33, 11.45], [5.96, 10.99, 11.46], [5.96, 16.11, 11.79], [4.25, 10.01, 12.99], [4.25, 15.13, 13.32], [5.96, 11.79, 13.33], [5.96, 17.94, 13.7], [4.25, 10.2, 15.64], [4.25, 16.35, 16.01], [5.96, 13.0, 16.02], [5.96, 18.12, 16.35], [4.25, 12.02, 17.55], [4.25, 17.14, 17.88], [5.96, 13.8, 17.89], [5.96, 10.4, 18.27], [4.25, 12.21, 20.2], [4.25, 18.36, 20.58], [5.96, 15.02, 20.59], [5.96, 10.59, 20.92], [4.25, 14.03, 22.12], [4.25, 9.6, 22.45], [5.96, 15.81, 22.46], [5.95, 12.4, 22.84], [4.25, 14.22, 24.73], [4.26, 10.82, 25.2], [5.94, 17.13, 25.22], [5.95, 12.6, 25.48], [4.26, 15.93, 26.58], [4.25, 11.67, 27.05], [5.95, 17.65, 27.23], [5.97, 14.4, 27.38], [0.89, 18.76, 39.51], [5.74, 4.27, 39.12], [2.84, 1.42, 39.11], [2.86, 4.28, 39.19], [5.72, 1.41, 39.18], [6.54, 5.03, 36.31], [2.04, 0.69, 36.31], [3.16, 3.89, 36.29], [5.42, 1.83, 36.29], [4.29, 18.77, 34.76], [0.89, 2.86, 34.8], [2.05, 4.94, 33.18], [6.56, 0.73, 33.3], [5.52, 3.94, 33.17], [3.18, 1.87, 33.32], [2.33, 4.63, 30.11], [6.24, 1.11, 30.43], [6.22, 4.68, 29.99], [2.31, 1.14, 30.57], [4.29, 2.86, 30.09], [0.89, 6.02, 39.51], [5.74, 10.63, 39.12], [2.84, 7.78, 39.11], [2.86, 10.64, 39.19], [5.72, 7.77, 39.18], [6.54, 11.39, 36.31], [2.04, 7.06, 36.31], [3.16, 10.25, 36.29], [5.42, 8.19, 36.29], [4.29, 6.04, 34.76], [0.89, 9.22, 34.8], [2.03, 11.41, 33.25], [6.59, 7.03, 33.3], [5.46, 10.28, 33.29], [3.16, 8.19, 33.3], [2.33, 10.96, 30.38], [6.26, 7.5, 30.45], [6.23, 10.98, 30.48], [2.36, 7.48, 30.51], [4.29, 9.23, 29.95], [0.89, 12.39, 39.51], [5.74, 17.0, 39.12], [2.84, 14.15, 39.11], [2.86, 17.01, 39.19], [5.72, 14.14, 39.18], [6.54, 17.76, 36.31], [2.04, 13.42, 36.31], [3.16, 16.62, 36.29], [5.42, 14.56, 36.29], [4.29, 12.4, 34.76], [0.89, 15.59, 34.8], [1.97, 17.76, 33.29], [6.58, 13.47, 33.19], [5.4, 16.58, 33.33], [3.07, 14.5, 33.2], [2.3, 17.38, 30.39], [6.21, 13.84, 30.19], [6.23, 17.35, 30.56], [2.3, 13.81, 29.97], [4.23, 15.59, 30.37]], "largest_force_eV_per_A": 0.033}, "notes_on_the_results": {"warnings": ["The Fermi level has reached r²SCAN's own conduction band, whose carriers hold it back, so the barriers are less sure. The edges are read just behind the relaxed atoms.", "The joined cell has rearranged, moving an atom of Au in AuSn₄ by 1.4 Å, and another search could end elsewhere."]}, "run_times": ["structure search with the learned potential PET-MAD and D3 (220 atoms): 264 s on 16 vCPUs (Intel Xeon).", "r²SCAN+rVV10 potentials and edges of a bulk crystal in our DFT code (8 atoms): 4 s on 16 vCPUs (AMD EPYC).", "HSE06 band edges of a bulk crystal in our DFT code (8 atoms): 6 s on 16 vCPUs (AMD EPYC).", "r²SCAN+rVV10 relaxation of a slab in our DFT code (220 atoms): 813 s on 60 vCPUs (Intel Xeon).", "r²SCAN+rVV10 single point of a slab in our DFT code (220 atoms): 224 s on 60 vCPUs (AMD EPYC).", "r²SCAN+rVV10 relaxation of a slab in our DFT code, 2 runs (60 to 160 atoms): 253 to 539 s each on 16 vCPUs (Intel Xeon).", "r²SCAN+rVV10 single point of a slab in our DFT code, 2 runs (60 to 160 atoms): 156 to 236 s each on 16 vCPUs (Intel Xeon)."]}